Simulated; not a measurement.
{"formula": "La5Ir6In11", "space_group": "Cmmm", "property": "orbital make-up of the electronic states", "method": {"name": "r²SCAN, with Löwdin's projections of the states", "program": "our DFT code", "known_error": "In our tests on 61 crystals, our DFT code and VASP agreed within 0.05 eV on a centre and 1 point on a share nine times in ten, but another choice of orbitals often changes a share by 10 to 60% of itself, and typically moves a centre by 0.1 eV, or by 0.3 for an early metal's d and 0.7 for a metal's p."}, "notes": ["Our DFT code projects the states on free atoms' orbitals, made orthogonal by Löwdin's method, and our own script averages over energy, so counts and shares are approximate.", "A shell's centre is the mean energy of the middle 80% of its filled states, over all its element's atoms, and its marks are the means around their 10% and 90% points. Its count includes its share of the bonds, so a formally empty shell has one too.", "Energies are from the Fermi level, and states are counted down to −12 eV, or −17 for La 5d, In 5s and In 5p. A shell may have gaps between its marks, so its centre is a mean and needn't be a level. Weight in a distant band can pull a mark far out, and the centre too.", "Densities of states are of both spins, and are converged to about 5%, except beside narrow peaks and in dips. Those at the Fermi level are averaged over about 0.1 eV, so beside a steep edge they take in its tail.", "The rest of the states lies in shells that aren't named, such as most elements' outer s, or in no orbital, as between the atoms. Most metals' empty p shells aren't projected on, so their neighbours' counts and shares take in part of that weight.", "The d shell of La is wide enough to take in part of the neighbours' states, so its weight in the filled states and at the Fermi level can be too high.", "The f shell of La is empty in the free atom, so its count is mixed in from other states, and its weight in the filled states and at the Fermi level depends much on the projection.", "These states are calculated without spin–orbit coupling, which would split In 5p and Ir 5d."], "values": {"filled_shells": {"La 5d": {"electrons_per_atom": 2.1, "centre_eV": -2.55, "lower_mark_eV": -6.1, "upper_mark_eV": -0.4}, "La 4f": {"electrons_per_atom": 0.2, "centre_eV": -1.63, "lower_mark_eV": -3.8, "upper_mark_eV": -0.3}, "Ir 5d": {"electrons_per_atom": 8.1, "centre_eV": -2.46, "lower_mark_eV": -4.1, "upper_mark_eV": -1.1}, "In 5s": {"electrons_per_atom": 1.1, "centre_eV": -5.86, "lower_mark_eV": -8.3, "upper_mark_eV": -2.1}, "In 5p": {"electrons_per_atom": 2.0, "centre_eV": -2.97, "lower_mark_eV": -6.8, "upper_mark_eV": -0.5}}, "states_at_the_fermi_level_per_eV_per_atom": 0.42, "mean_states_per_eV_per_atom_in_ranges_from_the_fermi_level": {"−1.5 to 0 eV": 0.58, "−0.3 to 0 eV": 0.55, "0 to 0.3 eV": 0.34, "0 to 1.5 eV": 0.46}, "shares_at_the_fermi_level_percent": {"In 5p": 32, "Ir 5d": 31, "La 5d": 23, "In 5s": 4, "La 4f": 4, "the rest": 6}, "states_at_the_fermi_level_per_eV_per_atom_of_its_element": {"La 5d": 0.43, "La 4f": 0.068, "Ir 5d": 0.48, "In 5s": 0.037, "In 5p": 0.27}}, "structure": {"cell": {"a": 15.119, "b": 15.08, "c": 4.477}, "sites": [["La", "2a", 0, 0, 0], ["La", "8q", 0.1329, 0.3216, 0.5], ["Ir", "4i", 0, 0.3993, 0], ["Ir", "8q", 0.0873, 0.1371, 0.5], ["In", "2c", 0.5, 0, 0.5], ["In", "4g", 0.3446, 0, 0], ["In", "4h", 0.2064, 0, 0.5], ["In", "4i", 0, 0.2196, 0], ["In", "8p", 0.1939, 0.1497, 0]], "relaxed_in": "r²SCAN", "starting_structure": "a guess, made by putting other elements into another crystal's structure, and relaxing or resizing it with learned potentials"}, "ground_state": {"method": "r²SCAN", "program": "our DFT code", "energy_above_hull_meV_per_atom": 0, "magnetic_order": "none"}, "notes_on_the_results": {"notes": ["Within 1.5 eV of the Fermi level the density of states, per eV and atom and averaged over about 0.1 eV, is highest (0.78) at the lower end of that range. Within 1.5 eV of the Fermi level it is lowest (0.26) at +0.70 eV."]}, "run_times": {"this_property": ["Our DFT code, r²SCAN single point with density of states (22 atoms, 128 k-points, 540-point k-mesh for the density of states): 2.8 min on 16 vCPUs (Intel Xeon)."]}}